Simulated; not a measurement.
{"title": "Ordered monolayers of R–NH₂ (R = dodecyl) on bare RuAl(110)", "method": "Plane-wave PAW DFT in VASP 6.6.1, at 0 K with no vibrations. rev-vdW-DF2 relaxed the structures, and r²SCAN+rVV10, optB88-vdW and BEEF-vdW are single points on those. The three vdW-DFs use VASP's recommended PAW datasets at 500 eV, and r²SCAN+rVV10 harder ones at 600 eV. The single points have real-space projectors, a dipole correction and on a metal a finer mesh of k-points than the relaxations. Smearing is Gaussian, of 0.15 eV on a metal and otherwise 0.03, and energies are extrapolated to none. At each density, rigid molecules with extended chains were packed from random starts, the learned potential PET-MAD-S with D3 relaxed and varied the best of those, and DFT relaxed the lowest few. The free molecule is the lowest of up to four conformers, with its chain extended.", "known_errors": "This kind of calculation missed our marks against measured monolayers, each of which was compared at its measured density, or else at the one with the lowest energy per molecule. For 33 layers the change of work function was off by 0.5 to 0.6 eV (69 to 87%, by the functional), mostly too negative, which is about as poor as guessing one value. Only 8 of those were measured from a clean face, and there rev-vdW-DF2 was off by 0.4 eV (56%). The tilts of 22 were off by 23° (109%), mostly too large. The thicknesses of 13 were off by 18%, and the densities of 18 by 19%, both mostly too small. The energies are unchecked. A second, harder search of 55 random layers found a packing over 0.1 eV lower for 3 of them, by up to 0.3 eV (16%). It moved their changes of work function, which depend strongly on the packing, by about 0.14 eV (12%) on average, and by up to 1.6 eV. Finer k-points moved 16 layers' energies by at most 0.02 eV (0.3% on average). The layer is a perfect crystal with at most three molecules in its cell, on a flat face. So small a cell can space the heads unevenly, which overstates a layer's crowding. A real layer has disordered chains, domains and pinholes, and may rebuild the face, as thiolates do on Cu, Ag and Au by binding adatoms. The search started from the stated form of the head, with acidic protons free to move, so another form may be lower. No barrier to forming the layer, or to its falling apart, was calculated. The energies leave out the entropy that a gas loses on binding, and any solvent, so they don't by themselves say which density forms. ", "face": {"name": "bare RuAl(110)", "made": "The slab was cut from the bulk crystal, with 4 atomic layers. The lowest 2 are held at the bulk's places. It keeps the lattice constants of r²SCAN+rVV10, and was relaxed again in each layer's own cell.", "caveat": "In r²SCAN+rVV10 this slab is slightly lower with weak magnetic moments, which may be an artefact of the functional."}, "molecule": {"formula": "C₁₂H₂₇N", "smiles": "NCCCCCCCCCCCC", "R": "dodecyl"}, "equation": "R–NH₂ → RNH₂*", "notation": "* marks what is on the face, and a negative energy is downhill from the clean face and the gas. A tilt is from the face's normal, and the thickness runs from the clean face's highest atom to each molecule's highest, both other than H, and is averaged over the cell's molecules. The change of work function is that of the vacuum level over the face, against that under the slab.", "layers": [{"molecules_per_nm²": 5.32, "area_per_molecule_Å²": 18.8, "molecules_in_the_cell": 2, "k_points": "6×8", "energy_of_the_equation_per_molecule_eV": {"rev-vdW-DF2": -1.84, "r²SCAN+rVV10": -1.95, "optB88-vdW": -2.24, "BEEF-vdW": -1.25}, "energy_per_area_in_rev-vdW-DF2_eV_per_nm²": -9.8, "change_of_work_function_eV": {"rev-vdW-DF2": -3.18, "r²SCAN+rVV10": -3.27, "optB88-vdW": -3.17, "BEEF-vdW": -3.05}, "work_function_of_the_clean_slab_eV": {"rev-vdW-DF2": 4.94, "r²SCAN+rVV10": 4.81, "optB88-vdW": 4.91, "BEEF-vdW": 4.91}, "tilt_of_each_tail_degrees": [25, 25], "thickness_Å": 16.2, "gauche_bonds_within_the_cell's_tails": 0, "each_molecule's_bonds_to_the_face_Å": ["N–Ru 2.28", "N–Ru 2.26"], "packings_relaxed_with_the_potential": 80, "DFT's_other_packings_above_it_eV_per_molecule": [0.01, 0.04]}, {"molecules_per_nm²": 3.99, "area_per_molecule_Å²": 25.1, "molecules_in_the_cell": 1, "k_points": "9×9", "energy_of_the_equation_per_molecule_eV": {"rev-vdW-DF2": -1.98, "r²SCAN+rVV10": -2.1, "optB88-vdW": -2.37, "BEEF-vdW": -1.33}, "energy_per_area_in_rev-vdW-DF2_eV_per_nm²": -7.9, "change_of_work_function_eV": {"rev-vdW-DF2": -2.6, "r²SCAN+rVV10": -2.68, "optB88-vdW": -2.6, "BEEF-vdW": -2.57}, "work_function_of_the_clean_slab_eV": {"rev-vdW-DF2": 4.97, "r²SCAN+rVV10": 4.81, "optB88-vdW": 4.92, "BEEF-vdW": 4.91}, "tilt_of_each_tail_degrees": [48], "thickness_Å": 12.3, "gauche_bonds_within_the_cell's_tails": 0, "each_molecule's_bonds_to_the_face_Å": ["N–Ru 2.25"], "packings_relaxed_with_the_potential": 80, "DFT's_other_packings_above_it_eV_per_molecule": [0.03, 0.05]}, {"molecules_per_nm²": 3.19, "area_per_molecule_Å²": 31.3, "molecules_in_the_cell": 2, "k_points": "4×8", "energy_of_the_equation_per_molecule_eV": {"rev-vdW-DF2": -2.05, "r²SCAN+rVV10": -2.15, "optB88-vdW": -2.41, "BEEF-vdW": -1.47}, "energy_per_area_in_rev-vdW-DF2_eV_per_nm²": -6.5, "change_of_work_function_eV": {"rev-vdW-DF2": -2.32, "r²SCAN+rVV10": -2.38, "optB88-vdW": -2.31, "BEEF-vdW": -2.27}, "work_function_of_the_clean_slab_eV": {"rev-vdW-DF2": 4.97, "r²SCAN+rVV10": 4.82, "optB88-vdW": 4.92, "BEEF-vdW": 4.91}, "tilt_of_each_tail_degrees": [53, 60], "thickness_Å": 10.6, "gauche_bonds_within_the_cell's_tails": 0, "each_molecule's_bonds_to_the_face_Å": ["N–Ru 2.22", "N–Ru 2.25"], "packings_relaxed_with_the_potential": 80, "DFT's_other_packings_above_it_eV_per_molecule": [0.03, 0.04]}], "between_the_densities": {"molecules_per_nm²_with_the_lowest_energy_per_molecule": {"rev-vdW-DF2": 3.19, "r²SCAN+rVV10": 3.19, "optB88-vdW": 3.19, "BEEF-vdW": 3.19}, "one_density_is_within_0.05_eV_of_the_lowest_in_every_method": true, "energy_of_each_added_molecule_eV": {"from 3.19 to 3.99 per nm²": {"rev-vdW-DF2": -1.7, "r²SCAN+rVV10": -1.9, "optB88-vdW": -2.2, "BEEF-vdW": -0.8}, "from 3.99 to 5.32 per nm²": {"rev-vdW-DF2": -1.4, "r²SCAN+rVV10": -1.5, "optB88-vdW": -1.9, "BEEF-vdW": -1.0}}, "note": "An added molecule's energy is a small difference between two layers, which magnifies their errors several times."}, "structure_of_one_layer": {"molecules_per_nm²": 5.32, "cell_Å": [[-5.954, 4.21, 0.0], [-2.977, -4.21, 0.0], [0.0, 0.0, 42.0]], "atoms_Å": ["Ru -2.98 2.10 1.00 held", "Al -1.49 0.00 1.00 held", "Ru -2.98 0.00 3.10 held", "Al -4.47 -2.10 3.10 held", "Ru -2.98 2.11 5.20", "Al -4.44 -0.00 5.20", "Ru -5.91 0.02 7.26", "Al -4.44 2.14 7.29", "Ru -2.98 -2.10 1.00 held", "Al -7.44 0.00 1.00 held", "Ru 0.00 0.00 3.10 held", "Al -1.49 -2.10 3.10 held", "Ru -2.98 -2.11 5.21", "Al -1.49 -0.00 5.28", "Ru -3.05 -0.01 7.46", "Al -4.47 -2.15 7.27", "Ru -5.95 2.10 1.00 held", "Al -4.47 0.00 1.00 held", "Ru -5.95 0.00 3.10 held", "Al -4.47 2.10 3.10 held", "Ru -5.95 2.10 5.20", "Al -7.47 0.00 5.22", "Ru -2.93 -4.21 7.45", "Al -1.47 -2.06 7.27", "N -5.56 4.36 9.70", "C -5.56 3.20 10.61", "C -5.72 3.57 12.08", "C -5.80 2.35 12.99", "C -6.26 2.68 14.42", "C -6.37 1.45 15.31", "C -6.91 1.77 16.71", "C -7.02 0.54 17.61", "C -7.55 0.84 19.00", "C -7.65 -0.39 19.90", "C -8.15 -0.10 21.31", "C -8.23 -1.35 22.19", "C -8.68 -1.05 23.62", "H -4.60 4.73 9.59", "H -6.15 5.11 10.06", "H -6.38 2.51 10.30", "H -4.63 2.64 10.43", "H -4.88 4.22 12.40", "H -6.64 4.18 12.20", "H -6.52 1.63 12.55", "H -4.82 1.84 13.02", "H -5.55 3.41 14.87", "H -7.24 3.20 14.37", "H -5.38 0.96 15.40", "H -7.04 0.71 14.83", "H -7.90 2.25 16.62", "H -6.25 2.51 17.20", "H -7.68 -0.21 17.12", "H -6.03 0.05 17.69", "H -8.55 1.32 18.92", "H -6.90 1.59 19.49", "H -8.32 -1.13 19.42", "H -6.65 -0.88 19.96", "H -9.15 0.38 21.26", "H -7.48 0.64 21.79", "H -8.93 -2.07 21.72", "H -7.25 -1.84 22.20", "H -9.68 -0.57 23.63", "H -8.75 -1.98 24.22", "H -7.98 -0.38 24.12", "N -2.99 -0.04 9.72", "C -4.05 -0.61 10.57", "C -3.62 -0.87 12.02", "C -4.74 -1.43 12.89", "C -4.27 -1.83 14.29", "C -5.39 -2.36 15.19", "C -4.90 -2.77 16.58", "C -6.01 -3.29 17.49", "C -5.53 -3.69 18.88", "C -6.66 -4.21 19.78", "C -6.20 -4.60 21.18", "C -7.33 -5.12 22.07", "C -6.89 -5.45 23.49", "H -2.10 -0.55 9.85", "H -2.82 0.94 9.95", "H -4.92 0.08 10.51", "H -4.39 -1.54 10.09", "H -2.77 -1.57 12.02", "H -3.25 0.07 12.47", "H -5.56 -0.70 12.96", "H -5.18 -2.32 12.38", "H -3.47 -2.59 14.21", "H -3.81 -0.95 14.78", "H -5.86 -3.24 14.70", "H -6.18 -1.60 15.29", "H -4.42 -1.90 17.07", "H -4.11 -3.54 16.49", "H -6.80 -2.52 17.58", "H -6.50 -4.16 17.00", "H -5.06 -2.82 19.37", "H -4.74 -4.46 18.79", "H -7.45 -3.45 19.85", "H -7.13 -5.09 19.30", "H -5.73 -3.72 21.67", "H -5.40 -5.37 21.12", "H -8.14 -4.37 22.09", "H -7.76 -6.02 21.59", "H -6.50 -4.55 24.00", "H -7.72 -5.84 24.10", "H -6.09 -6.21 23.50"]}, "run_times": ["rev-vdW-DF2 relaxation of a molecule in VASP, with the learned potential PET-MAD-S choosing the steps, 2 runs (40 atoms): 335 to 375 s each on 32 vCPUs (AMD EPYC).", "single points of a molecule in VASP, in rev-vdW-DF2, optB88-vdW, BEEF-vdW (40 atoms): 439 s on 32 vCPUs (AMD EPYC).", "single points of a molecule in VASP, in r²SCAN+rVV10 (40 atoms): 391 s on 32 vCPUs (AMD EPYC).", "search over packings with the learned potential PET-MAD-S and D3, 2 runs (104 to 120 atoms): 634 to 899 s each on 32 vCPUs (AMD EPYC).", "rev-vdW-DF2 relaxation in VASP, with the learned potential PET-MAD-S choosing the steps, 9 runs (56 to 120 atoms): 853 to 4,165 s each on 32 vCPUs (AMD EPYC).", "rev-vdW-DF2 relaxation in VASP, with the learned potential PET-MAD-S choosing the steps, 9 runs (16 to 40 atoms): 523 to 2,490 s each on 16 vCPUs (AMD EPYC, Intel Xeon).", "single points in VASP, in rev-vdW-DF2, optB88-vdW, BEEF-vdW, 6 runs (56 to 120 atoms): 1,585 to 8,338 s each on 32 vCPUs (AMD EPYC, Intel Xeon).", "single points in VASP, in rev-vdW-DF2, optB88-vdW, BEEF-vdW, 6 runs (16 to 40 atoms): 1,184 to 2,850 s each on 16 vCPUs (AMD EPYC, Intel Xeon).", "single points in VASP, in r²SCAN+rVV10, 6 runs (16 to 120 atoms): 1,727 to 5,441 s each on 32 vCPUs (AMD EPYC, Intel Xeon).", "single points in VASP, in rev-vdW-DF2, with spin, 3 runs (56 to 120 atoms): 938 to 2,031 s each on 32 vCPUs (AMD EPYC, Intel Xeon).", "search over packings with the learned potential PET-MAD-S and D3 (56 atoms): 262 s on 16 vCPUs (AMD EPYC)."]}